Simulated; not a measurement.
{"material": "Pnma LaYO₃(100) on Pmc2₁ ScAlN₂(010) [wurtzite (10-10)]", "family": "junctions of semiconductors and insulators", "design": {"substrate": "ScAlN2", "film": "LaYO3", "fit": 1}, "method": "One abrupt interface between two stoichiometric slabs in vacuum, at 0 K, with the film strained to the substrate. Indices are on the axes of each space group's standard setting. Each crystal was relaxed beforehand in r²SCAN+rVV10 in VASP. The learned potential PET-MAD ranked its faces and endings, and with D3 chose the arrangement, and but for magnetic metals and some other magnets set the film's thinning and inner displacements and each slab's far face, which DFT holds as they are. r²SCAN+rVV10 in our DFT code (PAW, 480 eV, dipole correction) relaxed up to 6 Å on each side of the interface, and the same atoms of each slab alone, for up to three pairs of endings. The values are those of the pair with the highest work of separation less the cost of its two cuts, which is the potential's less what the bare slabs gain in DFT. Band edges are those of the unstrained bulk crystals in HSE06, plus any spin–orbit shift from r²SCAN in VASP, lined up by the atoms' potentials in each slab's middle, and followed to the interface along any field there.", "check_against_measurements": {"summary": "The valence offsets were compared with published measurements on 103 pairs, whatever face was measured, and the conduction offsets on 40, many of them derived from measured gaps. They were 0.91 and 0.93 eV off (root mean square). Half of the valence offsets were within 0.38 eV, but 19 missed by over 1 eV, and the worst by 3.9 eV. Sorted afterwards, those with a face that is said to be made neutral by a partly filled plane, or with a warning of a field, did no better than predicting no change, and those with a gap of over 6 eV were about 1.2 eV off. The work and the dipole are unchecked. About a fifth of the library was added after this comparison: most of its magnets, ordered alloys and semimetals, every crystal of over 24 atoms, and those with Pr, Nd or a noble gas.", "properties": {"valence offset": {"bar": "missed, with a mean error in a change of 0.92 eV, against a bar of 0.35 and 1.76 for predicting no change", "least_change_taken_as_resolved": "0.95 eV"}, "conduction offset": {"bar": "missed, with a mean error in a change of 0.70 eV, against a bar of 0.35 and 1.42 for predicting no change", "least_change_taken_as_resolved": "0.95 eV"}}}, "warnings": ["Under this face, ScAlN₂'s ordered cell has planes with unlike shares of Sc and Al, where a random alloy's are alike. So its bare levels and the values belong to this ordering and ending, and needn't be the alloy's.", "ScAlN₂ is a small ordered cell, which stands for a crystal whose mixed atoms are usually disordered. Its gap and band edges may differ from a random one's by a few tenths of an eV.", "Nothing tests how far the two crystals would react in time, or whether this interface could be grown. Other faces, endings or oxygen contents can give very different values."], "caution": "Some of these results are doubtful; see the notes after them.", "substrate": {"formula": "ScAlN2", "space_group": "Pmc2_1", "lattice_lengths_A": [3.322, 5.916, 4.934], "face": "(010)", "cells_in_the_ending": 1, "outer_planes_before_relaxing": "ScN, AlN at 1.0 Å, AlN at 2.8 Å", "on_the_relaxed_bare_face": "each element's outermost atom lies at a depth of 0.0 Å for Sc, 0.0 Å for N and 0.9 Å for Al", "hse06_gap_eV": 4.21, "r2scan_rvv10_gap_without_spin_orbit_coupling_eV": 3.37, "spin_orbit_coupling_included": false, "bare_ionisation_energy_eV": 4.51, "bare_electron_affinity_eV": 0.3}, "film": {"formula": "LaYO3", "space_group": "Pnma", "lattice_lengths_A": [6.075, 8.487, 5.868], "face": "(100)", "cells_in_the_ending": 1, "outer_planes_before_relaxing": "O₂, LaO at 0.8 Å, Y₂ at 1.2 Å, LaO at 1.5 Å", "on_the_relaxed_bare_face": "each element's outermost atom lies at a depth of 0.0 Å for O, 0.7 Å for La and 0.9 Å for Y", "note": "The lattice lengths are the unstrained crystal's, and the bare levels the strained film's.", "hse06_gap_eV": 6.36, "r2scan_rvv10_gap_without_spin_orbit_coupling_eV": 4.99, "spin_orbit_coupling_included": true, "bare_ionisation_energy_eV": 6.6, "bare_electron_affinity_eV": 0.25}, "fit": "1 cell of LaYO₃(100) on 3 of ScAlN₂(010), with [001] along [10-1], in 49.2 Å² and 156 atoms; the film is strained by +2.4% and −3.6% in the plane and +0.5% along its normal", "values": {"valence_offset_eV": -1.49, "conduction_offset_eV": 0.66, "work_of_separation_J_per_m2": 2.01, "shortest_distance_across_A": 1.99, "interface_dipole_eV": 0.6, "alignment": "straddling (type I), with the lower conduction edge in ScAlN₂ and the higher valence edge in ScAlN₂"}, "standard_errors": {}, "definitions": {"valence_offset_eV": "The film's valence edge less the substrate's.", "conduction_offset_eV": "The film's conduction edge less the substrate's.", "work_of_separation_J_per_m2": "The energy to part the interface into two relaxed slabs, with the film still strained.", "shortest_distance_across_A": "The shortest distance between an atom of the substrate and one of the film.", "interface_dipole_eV": "How far joining raises the film's levels against the substrate's, from where a common vacuum level puts them."}, "search": ["the learned potential PET-MAD, with D3's dispersion, relaxed 32 placings, and has a work of separation of 2.13 J/m² for this one", "ScAlN₂ ends, before relaxing and in one cell of its face, in ScN, AlN at 1.0 Å, AlN at 2.8 Å", "LaYO₃ ends, before relaxing and in one cell of its face, in O₂, LaO at 0.8 Å, Y₂ at 1.2 Å, LaO at 1.5 Å", "ScAlN₂'s indices are on its ordered cell's axes, and its (010) is the (10-10) face of its parent wurtzite"], "other_endings": [], "bonding": "shortest distance across 1.99 Å (O–Sc, the film's atom first); contacts within 1.17 times their covalent radii and 0.7 Å of both atoms' shortest: O–Sc 6.1 per nm² at 1.99–2.23 Å, Y–N 4.1 per nm² at 2.56–2.64 Å, La–N 2.0 per nm² at 2.59 Å", "structure": {"cell_A": [[3.322, 4.934, 0.0], [-6.643, 4.934, 0.0], [0.0, 0.0, 53.76]], "symbols": "Sc N Al N N Al N Sc Sc N Al N N Al N Sc Sc N Al N N Al N Sc Sc N Al N N Al N Sc Sc N Al N N Al N Sc Sc N Al N N Al N Sc Sc N Al N N Al N Sc Sc N Al N N Al N Sc Sc N Al N N Al N Sc Sc N Al N N Al N Sc Sc N Al N N Al N Sc Sc N Al N N Al N Sc O O O La Y Y La O O O O O O La Y Y La O O O O O O La Y Y La O O O O O O La Y Y La O O O O O O La Y Y La O O O O O O La Y Y La O O O", "substrate_atoms": 96, "positions_from_the_learned_potential_A": [[-3.33, 4.9, 6.82], [-3.33, 7.8, 6.85], [-1.67, 7.37, 7.68], [-1.67, 5.45, 7.83], [-1.67, 7.9, 9.5], [-4.99, 4.84, 9.62], [-3.33, 5.24, 10.52], [-3.33, 7.41, 10.57], [-3.32, 4.94, 12.64], [-3.32, 7.71, 12.69], [-1.66, 7.31, 13.61], [-1.66, 5.43, 13.73], [-1.66, 7.9, 15.38], [-4.98, 4.84, 15.5], [-3.32, 5.24, 16.43], [-3.32, 7.4, 16.48], [-3.32, 4.94, 18.55], [-3.32, 7.71, 18.6], [-1.66, 7.31, 19.53], [-1.66, 5.43, 19.65], [-1.66, 7.9, 21.3], [-4.98, 4.84, 21.42], [-3.32, 5.24, 22.35], [-3.32, 7.4, 22.39], [-3.29, 4.93, 24.46], [-3.3, 7.73, 24.49], [-1.66, 7.32, 25.41], [-1.65, 5.44, 25.61], [-1.61, 7.96, 27.13], [-4.84, 4.91, 27.35], [-3.26, 5.45, 28.44], [-3.3, 7.68, 28.27], [-3.33, 9.84, 6.82], [-0.01, 2.86, 6.85], [-4.99, 7.37, 7.68], [-4.99, 5.45, 7.83], [1.66, 2.97, 9.5], [1.66, 4.84, 9.62], [-0.0, 0.31, 10.52], [-0.0, 2.47, 10.57], [-0.0, 0.0, 12.64], [-0.0, 2.77, 12.69], [-4.98, 7.31, 13.61], [-4.98, 5.43, 13.73], [1.66, 2.96, 15.38], [1.66, 4.84, 15.5], [-0.0, 0.31, 16.43], [-0.0, 2.47, 16.48], [-0.0, 0.0, 18.55], [-0.0, 2.77, 18.6], [-4.98, 7.31, 19.53], [-4.98, 5.43, 19.65], [1.66, 2.96, 21.3], [1.66, 4.84, 21.42], [-0.0, 0.31, 22.35], [-0.0, 2.47, 22.39], [-6.62, 4.96, 24.48], [-0.0, 2.76, 24.52], [-4.95, 7.32, 25.39], [-4.94, 5.45, 25.54], [1.67, 2.93, 27.17], [1.63, 4.79, 27.32], [0.06, 0.18, 28.2], [-0.11, 2.3, 27.99], [-0.01, 4.9, 6.82], [-3.33, 2.86, 6.85], [-1.67, 2.43, 7.68], [1.65, 5.45, 7.83], [-1.67, 2.97, 9.5], [-1.67, 4.84, 9.62], [-0.0, 5.24, 10.52], [-3.33, 2.47, 10.57], [-0.0, 4.94, 12.64], [-3.32, 2.77, 12.69], [-1.66, 2.38, 13.61], [1.66, 5.43, 13.73], [-1.66, 2.96, 15.38], [-1.66, 4.84, 15.5], [-0.0, 5.24, 16.43], [-3.32, 2.47, 16.48], [-0.0, 4.94, 18.55], [-3.32, 2.77, 18.6], [-1.66, 2.38, 19.53], [1.66, 5.43, 19.65], [-1.66, 2.96, 21.3], [-1.66, 4.84, 21.42], [-0.0, 5.24, 22.35], [-3.32, 2.47, 22.39], [-0.01, 4.94, 24.47], [-3.33, 2.76, 24.47], [-1.7, 2.39, 25.39], [1.66, 5.44, 25.56], [-1.79, 2.98, 27.15], [-1.71, 4.84, 27.43], [0.04, 5.1, 28.36], [-0.1, 7.23, 28.21], [-3.0, 5.71, 46.94], [0.55, 3.1, 46.92], [-2.89, 9.45, 46.52], [-0.82, 5.0, 46.29], [-0.63, 1.46, 46.06], [-4.12, 4.06, 46.04], [-4.04, 7.58, 45.96], [-2.1, 3.14, 45.83], [-1.32, 7.02, 44.93], [1.08, 5.27, 44.88], [-3.98, 5.09, 44.18], [0.18, 2.0, 44.15], [-3.67, 8.21, 43.5], [-2.51, 2.5, 43.41], [0.87, 3.86, 43.08], [-2.47, 6.35, 43.09], [-5.8, 5.17, 42.71], [-1.26, 4.46, 42.76], [-0.98, 7.46, 41.86], [1.44, 5.69, 41.9], [-3.55, 5.69, 41.17], [0.68, 2.54, 41.21], [-2.94, 9.36, 40.39], [-0.8, 5.17, 40.31], [-0.81, 1.38, 40.01], [-4.14, 3.84, 40.01], [-4.15, 7.46, 39.7], [-2.01, 3.26, 39.63], [-1.41, 6.93, 38.85], [1.01, 5.16, 38.8], [-3.97, 5.15, 38.16], [0.26, 2.0, 38.11], [-3.67, 8.19, 37.33], [-2.49, 2.52, 37.26], [0.85, 3.85, 36.95], [-2.48, 6.31, 36.96], [-5.78, 5.17, 36.65], [-1.28, 4.43, 36.57], [-0.98, 7.46, 35.75], [1.44, 5.69, 35.8], [-3.55, 5.69, 35.07], [0.68, 2.54, 35.1], [-2.98, 9.41, 34.3], [-0.97, 5.16, 34.08], [-0.77, 1.42, 33.94], [-4.24, 3.85, 33.95], [-4.16, 7.44, 33.57], [-2.14, 3.17, 33.72], [-1.75, 7.03, 32.85], [1.7, 5.41, 32.06], [-3.98, 5.11, 32.03], [0.59, 2.3, 32.29], [-3.83, 7.98, 30.38], [-2.4, 2.73, 31.37], [0.72, 3.98, 30.65], [-2.42, 6.18, 30.78], [-5.99, 5.26, 30.72], [-1.1, 4.66, 31.6], [-0.94, 7.63, 30.01], [-0.58, 2.34, 29.92]], "relaxed_positions_A": [[-3.33, 4.9, 6.82], [-3.33, 7.8, 6.85], [-1.67, 7.37, 7.68], [-1.67, 5.45, 7.83], [-1.67, 7.9, 9.5], [-4.99, 4.84, 9.62], [-3.33, 5.24, 10.52], [-3.33, 7.41, 10.57], [-3.32, 4.94, 12.64], [-3.32, 7.71, 12.69], [-1.66, 7.31, 13.61], [-1.66, 5.43, 13.73], [-1.66, 7.9, 15.38], [-4.98, 4.84, 15.5], [-3.32, 5.24, 16.43], [-3.32, 7.4, 16.48], [-3.32, 4.94, 18.55], [-3.32, 7.71, 18.6], [-1.66, 7.31, 19.53], [-1.66, 5.43, 19.65], [-1.66, 7.9, 21.3], [-4.98, 4.84, 21.42], [-3.32, 5.24, 22.35], [-3.32, 7.4, 22.39], [-3.27, 4.93, 24.47], [-3.28, 7.73, 24.49], [-1.63, 7.31, 25.42], [-1.63, 5.43, 25.61], [-1.58, 7.95, 27.14], [-4.81, 4.9, 27.36], [-3.22, 5.45, 28.43], [-3.27, 7.67, 28.29], [-3.33, 9.84, 6.82], [-0.01, 2.86, 6.85], [-4.99, 7.37, 7.68], [-4.99, 5.45, 7.83], [1.66, 2.97, 9.5], [1.66, 4.84, 9.62], [-0.0, 0.31, 10.52], [-0.0, 2.47, 10.57], [0.0, 0.0, 12.64], [0.0, 2.77, 12.69], [-4.98, 7.31, 13.61], [-4.98, 5.43, 13.73], [1.66, 2.96, 15.38], [1.66, 4.84, 15.5], [0.0, 0.31, 16.43], [0.0, 2.47, 16.48], [0.0, 0.0, 18.55], [0.0, 2.77, 18.6], [-4.98, 7.31, 19.53], [-4.98, 5.43, 19.65], [1.66, 2.96, 21.3], [1.66, 4.84, 21.42], [0.0, 0.31, 22.35], [0.0, 2.47, 22.39], [-6.6, 4.96, 24.48], [0.02, 2.77, 24.52], [-4.92, 7.31, 25.4], [-4.92, 5.44, 25.55], [1.7, 2.93, 27.18], [1.65, 4.78, 27.33], [0.09, 0.18, 28.22], [-0.09, 2.29, 28.02], [-0.01, 4.9, 6.82], [-3.33, 2.86, 6.85], [-1.67, 2.43, 7.68], [1.65, 5.45, 7.83], [-1.67, 2.97, 9.5], [-1.67, 4.84, 9.62], [-0.0, 5.24, 10.52], [-3.33, 2.47, 10.57], [0.0, 4.94, 12.64], [-3.32, 2.77, 12.69], [-1.66, 2.38, 13.61], [1.66, 5.43, 13.73], [-1.66, 2.96, 15.38], [-1.66, 4.84, 15.5], [0.0, 5.24, 16.43], [-3.32, 2.47, 16.48], [0.0, 4.94, 18.55], [-3.32, 2.77, 18.6], [-1.66, 2.38, 19.53], [1.66, 5.43, 19.65], [-1.66, 2.96, 21.3], [-1.66, 4.84, 21.42], [0.0, 5.24, 22.35], [-3.32, 2.47, 22.39], [0.02, 4.94, 24.48], [-3.31, 2.77, 24.47], [-1.68, 2.38, 25.4], [1.68, 5.43, 25.57], [-1.76, 2.98, 27.15], [-1.67, 4.84, 27.43], [0.06, 5.11, 28.37], [-0.07, 7.25, 28.24], [-3.04, 5.72, 46.96], [0.52, 3.11, 46.94], [-2.92, 9.46, 46.54], [-0.85, 5.01, 46.3], [-0.67, 1.47, 46.08], [-4.16, 4.06, 46.06], [-4.07, 7.59, 45.98], [-2.13, 3.15, 45.85], [-1.35, 7.03, 44.95], [1.05, 5.27, 44.9], [-4.01, 5.1, 44.2], [0.15, 2.0, 44.17], [-3.7, 8.22, 43.51], [-2.55, 2.5, 43.43], [0.84, 3.87, 43.1], [-2.5, 6.35, 43.11], [-5.83, 5.18, 42.73], [-1.29, 4.47, 42.78], [-1.01, 7.47, 41.87], [1.41, 5.7, 41.92], [-3.59, 5.7, 41.19], [0.65, 2.55, 41.22], [-2.97, 9.37, 40.4], [-0.83, 5.17, 40.33], [-0.85, 1.38, 40.02], [-4.17, 3.85, 40.02], [-4.18, 7.46, 39.72], [-2.04, 3.27, 39.65], [-1.44, 6.94, 38.87], [0.98, 5.17, 38.82], [-4.0, 5.16, 38.18], [0.22, 2.0, 38.13], [-3.71, 8.2, 37.35], [-2.52, 2.53, 37.28], [0.82, 3.85, 36.97], [-2.51, 6.32, 36.98], [-5.82, 5.17, 36.66], [-1.31, 4.44, 36.59], [-1.01, 7.47, 35.77], [1.41, 5.7, 35.81], [-3.59, 5.7, 35.09], [0.65, 2.55, 35.12], [-3.02, 9.4, 34.29], [-0.98, 5.16, 34.08], [-0.8, 1.42, 33.96], [-4.27, 3.86, 33.98], [-4.19, 7.43, 33.56], [-2.17, 3.17, 33.74], [-1.74, 7.04, 32.84], [1.6, 5.38, 32.13], [-4.03, 5.11, 32.04], [0.53, 2.29, 32.3], [-3.89, 7.96, 30.41], [-2.47, 2.71, 31.4], [0.66, 3.96, 30.67], [-2.46, 6.16, 30.77], [-6.05, 5.23, 30.76], [-1.16, 4.65, 31.6], [-1.0, 7.64, 30.0], [-0.66, 2.33, 29.93]], "largest_force_eV_per_A": 0.065}, "notes_on_the_results": {"warnings": ["The joined cell has rearranged, moving an atom of O in LaYO₃ by 2.0 Å, and another search could end elsewhere."]}, "run_times": ["structure search with the learned potential PET-MAD and D3 (156 atoms): 485 s on 16 vCPUs (AMD EPYC).", "r²SCAN+rVV10 potentials and edges of a bulk crystal in our DFT code, 2 runs (8 to 20 atoms): 4 to 8 s each on 16 vCPUs (AMD EPYC).", "HSE06 band edges of a bulk crystal in our DFT code (8 atoms): 5 s on 16 vCPUs (AMD EPYC).", "HSE06 band edges of a bulk crystal in our DFT code (20 atoms): 29 s on 60 vCPUs (AMD EPYC).", "r²SCAN+rVV10 relaxation of a slab in our DFT code, 3 runs (60 to 156 atoms): 83 to 183 s each on 16 vCPUs (AMD EPYC, Intel Xeon).", "r²SCAN+rVV10 single point of a slab in our DFT code, 3 runs (60 to 156 atoms): 23 to 235 s each on 16 vCPUs (AMD EPYC, Intel Xeon)."]}